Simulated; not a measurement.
{"material": "Pnma LaInO₃(110) on P6₃/mmc AgCoO₂(0001)", "family": "junctions of semiconductors and insulators", "design": {"substrate": "AgCoO2", "film": "LaInO3", "fit": 1}, "method": "One abrupt interface between two stoichiometric slabs in vacuum, at 0 K, with the film strained to the substrate. Indices are on the axes of each space group's standard setting. Each crystal was relaxed beforehand in r²SCAN+rVV10 in VASP. The learned potential PET-MAD ranked its faces and endings, and with D3 chose the arrangement, and but for magnetic metals and some other magnets set the film's thinning and inner displacements and each slab's far face, which DFT holds as they are. r²SCAN+rVV10 in our DFT code (PAW, 480 eV, dipole correction) relaxed up to 6 Å on each side of the interface, and the same atoms of each slab alone, for up to three pairs of endings. The values are those of the pair with the highest work of separation less the cost of its two cuts, which is the potential's less what the bare slabs gain in DFT. Band edges are those of the unstrained bulk crystals in HSE06, plus any spin–orbit shift from r²SCAN in VASP, lined up by the atoms' potentials in each slab's middle, and followed to the interface along any field there.", "check_against_measurements": {"summary": "The valence offsets were compared with published measurements on 103 pairs, whatever face was measured, and the conduction offsets on 40, many of them derived from measured gaps. They were 0.91 and 0.93 eV off (root mean square). Half of the valence offsets were within 0.38 eV, but 19 missed by over 1 eV, and the worst by 3.9 eV. Sorted afterwards, those with a face that is said to be made neutral by a partly filled plane, or with a warning of a field, did no better than predicting no change, and those with a gap of over 6 eV were about 1.2 eV off. The work and the dipole are unchecked. About a fifth of the library was added after this comparison: most of its magnets, ordered alloys and semimetals, every crystal of over 24 atoms, and those with Pr, Nd or a noble gas.", "properties": {"valence offset": {"bar": "missed, with a mean error in a change of 0.92 eV, against a bar of 0.35 and 1.76 for predicting no change", "least_change_taken_as_resolved": "0.95 eV"}, "conduction offset": {"bar": "missed, with a mean error in a change of 0.70 eV, against a bar of 0.35 and 1.42 for predicting no change", "least_change_taken_as_resolved": "0.95 eV"}}}, "warnings": ["Nothing tests how far the two crystals would react in time, or whether this interface could be grown. Other faces, endings or oxygen contents can give very different values."], "caution": "Some of these results are doubtful; see the notes after them.", "substrate": {"formula": "AgCoO2", "space_group": "P6_3/mmc", "lattice_lengths_A": [2.853, 2.853, 12.242], "face": "(0001)", "cells_in_the_ending": 2, "outer_planes_before_relaxing": "Ag, O₂ at 2.1 Å", "on_the_relaxed_bare_face": "each element's outermost atom lies at a depth of 0.0 Å for Ag, 1.8 Å for O and 2.7 Å for Co", "hse06_gap_eV": 2.8, "r2scan_rvv10_gap_without_spin_orbit_coupling_eV": 1.12, "spin_orbit_coupling_included": true, "bare_ionisation_energy_eV": 6.19, "bare_electron_affinity_eV": 3.39}, "film": {"formula": "LaInO3", "space_group": "Pnma", "lattice_lengths_A": [5.941, 8.227, 5.723], "face": "(110)", "cells_in_the_ending": 1, "outer_planes_before_relaxing": "La, O₂ at 0.4 Å, O at 0.8 Å, In₂ at 1.5 Å (the cut goes through a plane of LaO₄, and leaves it partly filled, with O₂)", "on_the_relaxed_bare_face": "each element's outermost atom lies at a depth of 0.0 Å for La, 0.1 Å for O and 1.3 Å for In", "note": "The lattice lengths are the unstrained crystal's, and the bare levels the strained film's.", "hse06_gap_eV": 4.35, "r2scan_rvv10_gap_without_spin_orbit_coupling_eV": 3.51, "spin_orbit_coupling_included": true, "bare_ionisation_energy_eV": 5.89, "bare_electron_affinity_eV": 1.54}, "fit": "1 cell of LaInO₃(110) on 8 of AgCoO₂(0001), with [001] along [1-210], in 56.4 Å² and 208 atoms; the film is strained by −0.3% and −2.6% in the plane and +1.3% along its normal", "values": {"valence_offset_eV": -0.89, "conduction_offset_eV": 0.67, "work_of_separation_J_per_m2": 1.71, "shortest_distance_across_A": 2.11, "interface_dipole_eV": -1.18, "alignment": "straddling (type I), with the lower conduction edge in AgCoO₂ and the higher valence edge in AgCoO₂"}, "standard_errors": {}, "definitions": {"valence_offset_eV": "The film's valence edge less the substrate's.", "conduction_offset_eV": "The film's conduction edge less the substrate's.", "work_of_separation_J_per_m2": "The energy to part the interface into two relaxed slabs, with the film still strained.", "shortest_distance_across_A": "The shortest distance between an atom of the substrate and one of the film.", "interface_dipole_eV": "How far joining raises the film's levels against the substrate's, from where a common vacuum level puts them."}, "search": ["the learned potential PET-MAD, with D3's dispersion, relaxed 64 placings of 2 pairs of endings, and has a work of separation of 1.70 J/m² for this one", "AgCoO₂(0001) is made neutral by a partly filled outer plane, and ends, before relaxing and in 2 cells of its face, in Ag, O₂ at 2.1 Å", "LaInO₃ ends, before relaxing and in one cell of its face, in La, O₂ at 0.4 Å, O at 0.8 Å, In₂ at 1.5 Å (the cut goes through a plane of LaO₄, and leaves it partly filled, with O₂)"], "other_endings": ["in the same DFT with LaInO₃ ending in O₂, LaO at 0.6 Å, In₂ at 1.4 Å, LaO at 2.2 Å (the cut goes through a plane of LaO₃, and leaves it partly filled, with O₂), which ranks 0.08 J/m² behind: valence offset −0.96 eV, conduction offset +0.59 eV, dipole −0.26 eV and work of separation 1.67 J/m², with a bare ionisation energy of 6.89 eV for LaInO₃ and O–Ag nearest across (its joined cell's furthest atom, of Ag, moved 3.93 Å; less sure, for states deep in a bare slab's gap, a rearranged joined cell and a rearranged bare slab)"], "bonding": "shortest distance across 2.11 Å (O–Ag, the film's atom first); contacts within 1.17 times their covalent radii and 0.7 Å of both atoms' shortest: O–Ag 7.1 per nm² at 2.11–2.45 Å, La–O 5.3 per nm² at 2.45–2.86 Å, In–Ag 3.5 per nm² at 2.65–2.88 Å, La–Co 1.8 per nm² at 3.07 Å", "structure": {"cell_A": [[2.853, 4.941, 0.0], [-8.559, 4.941, 0.0], [0.0, 0.0, 57.6]], "symbols": "Ag O O Co Co O O Ag Ag O O Co Co O O Ag Ag O O Co Co O O Ag Ag O O Co Co O O Ag Ag O O Co Co O O Ag Ag O O Co Co O O Ag Ag O O Co Co O O Ag Ag O O Co Co O O Ag Ag O O Co Co O O Ag Ag O O Co Co O O Ag Ag O O Co Co O O Ag Ag O O Co Co O O Ag Ag O O Co Co O O Ag Ag O O Co Co O O Ag Ag O O Co Co O O Ag Ag O O Co Co O O Ag La O O O In In O La O O O O La O In In O La O O O O La O In In O La O O O O La O In In O La O O O O La O In In O La O O O O La O In In O La O O O O La O In In O La O O O O La O In In O O O La", "substrate_atoms": 128, "positions_from_the_learned_potential_A": [[-7.12, 5.61, 6.8], [-7.13, 4.15, 8.52], [-5.71, 6.56, 8.48], [-5.71, 4.94, 9.48], [-4.28, 7.42, 9.42], [-4.28, 5.78, 10.4], [-5.71, 8.22, 10.38], [-4.28, 5.76, 12.49], [-5.71, 8.24, 12.49], [-4.28, 5.76, 14.59], [-5.71, 8.24, 14.59], [-5.71, 4.94, 15.55], [-4.28, 7.41, 15.55], [-4.28, 9.06, 16.51], [-5.71, 6.59, 16.51], [-4.28, 9.06, 18.61], [-5.71, 6.59, 18.61], [-4.28, 9.06, 20.72], [-5.71, 6.59, 20.72], [-5.71, 4.94, 21.67], [-4.28, 7.41, 21.67], [-4.28, 5.76, 22.63], [-5.71, 8.24, 22.63], [-4.28, 5.76, 24.74], [-5.71, 8.24, 24.74], [-4.27, 5.75, 26.84], [-5.7, 8.24, 26.81], [-5.69, 4.95, 27.81], [-4.28, 7.41, 27.76], [-4.3, 9.06, 28.73], [-5.7, 6.6, 28.71], [0.82, 2.59, 30.48], [-4.27, 5.61, 6.8], [-4.28, 4.15, 8.52], [-2.85, 6.56, 8.48], [-2.85, 4.94, 9.48], [-4.28, 2.48, 9.42], [-1.43, 5.78, 10.4], [-2.85, 8.22, 10.38], [-1.43, 5.76, 12.49], [-5.71, 3.29, 12.49], [-1.43, 5.76, 14.59], [-5.71, 3.29, 14.59], [-2.85, 4.94, 15.55], [-1.43, 7.41, 15.55], [-4.28, 4.12, 16.51], [-2.85, 6.59, 16.51], [-4.28, 4.12, 18.61], [-2.85, 6.59, 18.61], [-4.28, 4.12, 20.72], [-2.85, 6.59, 20.72], [-2.85, 4.94, 21.67], [-1.43, 7.41, 21.67], [-1.43, 5.76, 22.63], [-5.71, 3.29, 22.63], [-1.43, 5.76, 24.74], [-5.71, 3.29, 24.74], [-1.43, 5.76, 26.84], [-5.69, 3.3, 26.84], [-2.87, 4.94, 27.81], [-4.28, 2.48, 27.81], [-4.28, 4.12, 28.75], [-2.86, 6.59, 28.74], [-1.58, 3.95, 30.92], [1.43, 5.61, 6.8], [1.43, 4.15, 8.52], [-0.0, 1.62, 8.48], [-0.0, 0.0, 9.48], [1.43, 2.48, 9.42], [-7.13, 5.78, 10.4], [-0.0, 3.28, 10.38], [-7.13, 5.76, 12.49], [-0.0, 3.29, 12.49], [-7.13, 5.76, 14.59], [-0.0, 3.29, 14.59], [0.0, 0.0, 15.55], [-7.13, 7.41, 15.55], [1.43, 4.12, 16.51], [-0.0, 1.65, 16.51], [1.43, 4.12, 18.61], [-0.0, 1.65, 18.61], [1.43, 4.12, 20.72], [-0.0, 1.65, 20.72], [0.0, 0.0, 21.67], [-7.13, 7.41, 21.67], [-7.13, 5.76, 22.63], [-0.0, 3.29, 22.63], [-7.13, 5.76, 24.74], [-0.0, 3.29, 24.74], [-7.12, 5.76, 26.81], [-0.03, 3.31, 26.81], [2.85, 4.94, 27.73], [-7.12, 7.42, 27.73], [1.42, 4.13, 28.67], [-0.01, 1.67, 28.66], [-8.44, 4.97, 30.53], [-1.42, 5.61, 6.8], [-1.43, 4.15, 8.52], [-0.0, 6.56, 8.48], [-0.0, 4.94, 9.48], [-1.43, 2.48, 9.42], [-1.43, 0.84, 10.4], [-2.85, 3.28, 10.38], [-1.43, 0.82, 12.49], [-2.85, 3.29, 12.49], [-1.43, 0.82, 14.59], [-2.85, 3.29, 14.59], [-0.0, 4.94, 15.55], [-1.43, 2.47, 15.55], [-1.43, 4.12, 16.51], [-0.0, 6.59, 16.51], [-1.43, 4.12, 18.61], [-0.0, 6.59, 18.61], [-1.43, 4.12, 20.72], [-0.0, 6.59, 20.72], [-0.0, 4.94, 21.67], [-1.43, 2.47, 21.67], [-1.43, 0.82, 22.63], [-2.85, 3.29, 22.63], [-1.43, 0.82, 24.74], [-2.85, 3.29, 24.74], [-1.45, 0.84, 26.81], [-2.86, 3.3, 26.85], [-0.01, 4.95, 27.78], [-1.45, 2.48, 27.77], [-1.43, 4.11, 28.77], [-2.84, 1.64, 28.72], [0.43, 6.09, 30.88], [-4.53, 4.64, 50.8], [-3.11, 2.85, 50.63], [-3.18, 6.46, 50.53], [-6.02, 6.34, 50.18], [-4.56, 7.68, 49.46], [-1.56, 2.81, 49.4], [-5.5, 3.81, 48.86], [-1.68, 6.42, 48.62], [-5.59, 9.2, 48.56], [0.12, 2.99, 48.31], [0.63, 6.2, 48.15], [-2.49, 4.24, 48.11], [-7.02, 6.02, 48.08], [-4.34, 6.5, 47.7], [-4.34, 4.47, 47.05], [1.33, 4.44, 47.21], [-1.49, 7.37, 46.43], [-1.67, 2.8, 46.13], [-6.21, 4.77, 46.09], [-6.59, 7.71, 45.97], [-0.4, 0.81, 45.85], [-0.24, 4.63, 45.69], [-4.25, 7.59, 45.6], [-3.25, 5.07, 45.31], [-1.47, 6.07, 44.68], [-7.18, 6.07, 44.69], [-2.53, 2.12, 44.01], [1.28, 4.59, 43.73], [-2.68, 7.51, 43.68], [-5.4, 6.35, 43.51], [-4.93, 9.37, 43.43], [0.44, 2.43, 43.24], [-4.1, 4.38, 43.21], [-1.46, 4.79, 42.92], [-1.43, 2.75, 42.25], [-4.28, 7.69, 42.24], [1.46, 5.65, 41.57], [-7.32, 6.06, 41.29], [-3.3, 3.08, 41.25], [-3.63, 6.02, 41.06], [-6.02, 4.1, 40.99], [-5.88, 7.88, 40.81], [-1.28, 5.86, 40.76], [-0.33, 3.38, 40.48], [1.46, 4.38, 39.8], [-4.24, 4.38, 39.81], [-8.16, 5.37, 39.14], [-4.34, 7.84, 38.85], [0.25, 5.82, 38.8], [-2.46, 4.65, 38.63], [-2.0, 7.67, 38.55], [-5.19, 5.67, 38.37], [-1.16, 2.69, 38.33], [1.47, 3.1, 38.04], [-7.05, 6.0, 37.37], [-1.35, 6.0, 37.37], [-4.13, 8.88, 36.73], [-4.38, 4.35, 36.45], [-0.34, 1.43, 36.43], [-0.78, 4.31, 36.15], [-3.03, 2.45, 36.18], [-2.95, 6.17, 35.95], [1.64, 4.21, 35.92], [-5.86, 6.56, 35.62], [-4.15, 7.62, 34.92], [-1.28, 2.65, 34.84], [-5.14, 3.56, 34.33], [-1.46, 6.03, 34.01], [-5.32, 9.17, 34.06], [0.6, 2.94, 33.91], [0.86, 5.79, 34.09], [-2.11, 3.87, 33.1], [-6.62, 5.96, 33.4], [-4.02, 6.16, 33.15], [-4.15, 4.06, 32.52], [1.58, 4.38, 32.68], [-1.47, 6.99, 31.82], [-6.01, 4.46, 31.6], [-6.01, 7.62, 31.71], [-3.77, 7.3, 30.92]], "relaxed_positions_A": [[-7.12, 5.61, 6.8], [-7.13, 4.15, 8.52], [-5.71, 6.56, 8.48], [-5.71, 4.94, 9.48], [-4.28, 7.42, 9.42], [-4.28, 5.78, 10.4], [-5.71, 8.22, 10.38], [-4.28, 5.76, 12.49], [-5.71, 8.24, 12.49], [-4.28, 5.76, 14.59], [-5.71, 8.24, 14.59], [-5.71, 4.94, 15.55], [-4.28, 7.41, 15.55], [-4.28, 9.06, 16.51], [-5.71, 6.59, 16.51], [-4.28, 9.06, 18.61], [-5.71, 6.59, 18.61], [-4.28, 9.06, 20.72], [-5.71, 6.59, 20.72], [-5.71, 4.94, 21.67], [-4.28, 7.41, 21.67], [-4.28, 5.76, 22.63], [-5.71, 8.24, 22.63], [-4.28, 5.76, 24.74], [-5.71, 8.24, 24.74], [-4.25, 5.72, 26.85], [-5.67, 8.21, 26.81], [-5.67, 4.92, 27.84], [-4.26, 7.38, 27.77], [-4.29, 9.02, 28.77], [-5.67, 6.59, 28.76], [0.69, 2.61, 30.46], [-4.27, 5.61, 6.8], [-4.28, 4.15, 8.52], [-2.85, 6.56, 8.48], [-2.85, 4.94, 9.48], [-4.28, 2.48, 9.42], [-1.43, 5.78, 10.4], [-2.85, 8.22, 10.38], [-1.43, 5.76, 12.49], [-5.71, 3.29, 12.49], [-1.43, 5.76, 14.59], [-5.71, 3.29, 14.59], [-2.85, 4.94, 15.55], [-1.43, 7.41, 15.55], [-4.28, 4.12, 16.51], [-2.85, 6.59, 16.51], [-4.28, 4.12, 18.61], [-2.85, 6.59, 18.61], [-4.28, 4.12, 20.72], [-2.85, 6.59, 20.72], [-2.85, 4.94, 21.67], [-1.43, 7.41, 21.67], [-1.43, 5.76, 22.63], [-5.71, 3.29, 22.63], [-1.43, 5.76, 24.74], [-5.71, 3.29, 24.74], [-1.42, 5.75, 26.86], [-5.67, 3.28, 26.86], [-2.85, 4.92, 27.84], [-4.27, 2.47, 27.84], [-4.25, 4.1, 28.8], [-2.85, 6.57, 28.79], [-1.65, 4.11, 30.94], [1.43, 5.61, 6.8], [1.43, 4.15, 8.52], [-0.0, 1.62, 8.48], [-0.0, 0.0, 9.48], [1.43, 2.48, 9.42], [-7.13, 5.78, 10.4], [-0.0, 3.28, 10.38], [-7.13, 5.76, 12.49], [0.0, 3.29, 12.49], [-7.13, 5.76, 14.59], [0.0, 3.29, 14.59], [0.0, 0.0, 15.55], [-7.13, 7.41, 15.55], [1.43, 4.12, 16.51], [0.0, 1.65, 16.51], [1.43, 4.12, 18.61], [0.0, 1.65, 18.61], [1.43, 4.12, 20.72], [0.0, 1.65, 20.72], [0.0, 0.0, 21.67], [-7.13, 7.41, 21.67], [-7.13, 5.76, 22.63], [0.0, 3.29, 22.63], [-7.13, 5.76, 24.74], [0.0, 3.29, 24.74], [-7.09, 5.73, 26.83], [0.01, 3.28, 26.82], [2.87, 4.91, 27.74], [-7.08, 7.38, 27.75], [1.44, 4.11, 28.69], [0.0, 1.63, 28.67], [-8.67, 5.04, 30.51], [-1.42, 5.61, 6.8], [-1.43, 4.15, 8.52], [-0.0, 6.56, 8.48], [-0.0, 4.94, 9.48], [-1.43, 2.48, 9.42], [-1.43, 0.84, 10.4], [-2.85, 3.28, 10.38], [-1.43, 0.82, 12.49], [-2.85, 3.29, 12.49], [-1.43, 0.82, 14.59], [-2.85, 3.29, 14.59], [0.0, 4.94, 15.55], [-1.43, 2.47, 15.55], [-1.43, 4.12, 16.51], [0.0, 6.59, 16.51], [-1.43, 4.12, 18.61], [0.0, 6.59, 18.61], [-1.43, 4.12, 20.72], [0.0, 6.59, 20.72], [0.0, 4.94, 21.67], [-1.43, 2.47, 21.67], [-1.43, 0.82, 22.63], [-2.85, 3.29, 22.63], [-1.43, 0.82, 24.74], [-2.85, 3.29, 24.74], [-1.42, 0.81, 26.82], [-2.84, 3.28, 26.87], [0.02, 4.93, 27.79], [-1.42, 2.45, 27.79], [-1.4, 4.09, 28.79], [-2.8, 1.61, 28.73], [0.21, 6.38, 30.93], [-4.72, 4.77, 50.8], [-3.3, 2.98, 50.63], [-3.37, 6.59, 50.52], [-6.21, 6.46, 50.17], [-4.74, 7.81, 49.46], [-1.74, 2.94, 49.4], [-5.69, 3.94, 48.86], [-1.86, 6.55, 48.62], [-5.78, 9.33, 48.56], [-0.06, 3.12, 48.31], [0.44, 6.33, 48.15], [-2.67, 4.37, 48.11], [-7.21, 6.15, 48.08], [-4.53, 6.62, 47.7], [-4.53, 4.59, 47.05], [1.14, 4.56, 47.21], [-1.68, 7.5, 46.43], [-1.86, 2.92, 46.12], [-6.4, 4.9, 46.09], [-6.78, 7.84, 45.96], [-0.59, 0.94, 45.85], [-0.43, 4.75, 45.68], [-4.44, 7.71, 45.59], [-3.44, 5.2, 45.31], [-1.66, 6.2, 44.68], [-7.36, 6.2, 44.68], [-2.72, 2.25, 44.01], [1.09, 4.72, 43.73], [-2.87, 7.64, 43.68], [-5.58, 6.47, 43.5], [-5.12, 9.49, 43.43], [0.25, 2.55, 43.24], [-4.29, 4.51, 43.2], [-1.65, 4.92, 42.92], [-1.62, 2.88, 42.24], [-4.47, 7.82, 42.24], [1.27, 5.78, 41.57], [-7.51, 6.19, 41.29], [-3.49, 3.21, 41.24], [-3.82, 6.15, 41.06], [-6.21, 4.23, 40.98], [-6.07, 8.0, 40.81], [-1.47, 5.98, 40.76], [-0.51, 3.51, 40.48], [1.28, 4.5, 39.8], [-4.43, 4.5, 39.8], [-8.34, 5.5, 39.13], [-4.53, 7.96, 38.85], [0.07, 5.94, 38.8], [-2.65, 4.78, 38.62], [-2.19, 7.8, 38.55], [-5.37, 5.8, 38.36], [-1.35, 2.82, 38.32], [1.29, 3.23, 38.04], [-7.24, 6.13, 37.37], [-1.54, 6.13, 37.36], [-4.33, 9.02, 36.72], [-4.56, 4.48, 36.47], [-0.54, 1.56, 36.39], [-0.96, 4.46, 36.12], [-3.23, 2.54, 36.1], [-3.15, 6.31, 35.95], [1.44, 4.34, 35.96], [-6.05, 6.72, 35.62], [-4.34, 7.77, 34.93], [-1.47, 2.8, 34.82], [-5.34, 3.74, 34.32], [-1.67, 6.2, 34.01], [-5.5, 9.33, 34.07], [0.42, 3.07, 33.91], [0.68, 5.98, 33.92], [-2.28, 4.04, 33.07], [-6.79, 6.07, 33.43], [-4.21, 6.33, 33.13], [-4.33, 4.24, 32.51], [1.41, 4.47, 32.73], [-1.65, 7.17, 31.84], [-6.21, 4.63, 31.61], [-6.18, 7.86, 31.68], [-3.89, 7.45, 30.82]], "largest_force_eV_per_A": 0.075}, "notes_on_the_results": {"warnings": ["Alone, the slab of AgCoO₂ has states deep in its gap, as a face that isn't fully reconstructed does. Its bare levels, the dipole and the work may therefore be far from a real surface's, and so may the line-up where the crystals hardly bond.", "LaInO₃'s bare levels, and so the dipole, are those of its partly filled plane, and may be far from a real surface's. So may the line-up, where the crystals hardly bond.", "The joined cell has rearranged, moving an atom of Ag in AgCoO₂ by 2.8 Å, and another search could end elsewhere.", "Alone, the slab of AgCoO₂ has rearranged, moving an atom of Ag by 3.4 Å. Its bare levels are that slab's, and the work is measured against it."]}, "run_times": ["structure search with the learned potential PET-MAD and D3 (208 atoms): 805 s on 16 vCPUs (Intel Xeon).", "r²SCAN+rVV10 potentials and edges of a bulk crystal in our DFT code, 2 runs (8 to 20 atoms): 4 to 13 s each on 16 vCPUs (AMD EPYC).", "HSE06 band edges of a bulk crystal in our DFT code (8 atoms): 9 s on 16 vCPUs (AMD EPYC).", "HSE06 band edges of a bulk crystal in our DFT code (20 atoms): 16 s on 60 vCPUs (AMD EPYC).", "r²SCAN+rVV10 relaxation of a slab in our DFT code, 5 runs (80 to 208 atoms): 65 to 2,750 s each on 16 vCPUs (AMD EPYC).", "r²SCAN+rVV10 single point of a slab in our DFT code, 5 runs (80 to 208 atoms): 33 to 607 s each on 16 vCPUs (AMD EPYC, Intel Xeon)."]}